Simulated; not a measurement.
{"formula": "K3Tl(IO3)6", "space_group": "P-1", "property": "orbital make-up of the electronic states", "method": {"name": "r²SCAN, with Löwdin's projections of the states", "program": "our DFT code", "known_error": "In our tests on 61 crystals, our DFT code and VASP agreed within 0.05 eV on a centre and 1 point on a share nine times in ten, but another choice of orbitals often changes a share by 10 to 60% of itself, and typically moves a centre by 0.1 eV, or by 0.3 for an early metal's d and 0.7 for a metal's p."}, "notes": ["Our DFT code projects the states on free atoms' orbitals, made orthogonal by Löwdin's method, and our own script averages over energy, so counts and shares are approximate.", "A shell's centre is the mean energy of the middle 80% of its filled states, over all its element's atoms, and its marks are the means around their 10% and 90% points. Its count includes its share of the bonds, so a formally empty shell has one too.", "What a shell has below the lowest energy that is counted, as in the 2s bands of N, O and F, is left out, so its count can be short.", "Energies are from the valence-band top, and states are counted down to −12 eV, or −17 for K 3p and Tl 6s. A shell may have gaps between its marks, so its centre is a mean and needn't be a level. Weight in a distant band can pull a mark far out, and the centre too.", "The shares of the highest filled and the lowest empty state are means over any states that are degenerate with them. Those within 0.3 eV can differ, since a flatter band nearby can outweigh that state.", "The rest of the states lies in shells that aren't named, such as most elements' outer s, or in no orbital, as between the atoms. Most metals' empty p shells aren't projected on, so their neighbours' counts and shares take in part of that weight.", "These states are calculated without spin–orbit coupling, which would split I 5p and Tl 6p.", "The remaining notes are on the crystal's structure and ground state.", "The gap in r²SCAN is typically 20 to 30% too narrow, by our tests."], "values": {"filled_shells": {"K 3p": {"electrons_per_atom": 6.0, "centre_eV": -10.93, "lower_mark_eV": -11.2, "upper_mark_eV": -10.7}, "Tl 6s": {"electrons_per_atom": 0.8, "centre_eV": -5.48, "lower_mark_eV": -8.4, "upper_mark_eV": -2.5}, "Tl 6p": {"electrons_per_atom": 0.8, "centre_eV": -3.69, "lower_mark_eV": -7.8, "upper_mark_eV": -1.2}, "I 5p": {"electrons_per_atom": 2.2, "centre_eV": -4.87, "lower_mark_eV": -7.2, "upper_mark_eV": -2.2}, "O 2p": {"electrons_per_atom": 5.0, "centre_eV": -2.15, "lower_mark_eV": -5.6, "upper_mark_eV": -0.6}}, "shares_within_0.3_eV_of_the_valence_band_top_percent": {"O 2p": 80, "I 5p": 8, "the rest": 12}, "shares_within_0.3_eV_of_the_conduction_band_bottom_percent": {"Tl 6s": 37, "O 2p": 30, "I 5p": 19, "the rest": 14}, "shares_of_the_highest_filled_state_percent": {"O 2p": 79, "I 5p": 7, "the rest": 14}, "shares_of_the_lowest_empty_state_percent": {"Tl 6s": 35, "O 2p": 29, "I 5p": 21, "the rest": 15}}, "structure": {"cell": {"a": 6.974, "b": 7.1, "c": 10.729, "alpha": 98.15, "beta": 108.89, "gamma": 102.57}, "sites": [["K", "1a", 0, 0, 0], ["K", "2i", 0.3681, 0.0346, 0.7904], ["Tl", "1g", 0, 0.5, 0.5], ["I", "2i", 0.1375, 0.5621, 0.8825], ["I", "2i", 0.2198, 0.9712, 0.3968], ["I", "2i", 0.4374, 0.4669, 0.3037], ["O", "2i", 0.0071, 0.8558, 0.236], ["O", "2i", 0.0575, 0.6296, 0.717], ["O", "2i", 0.1112, 0.4203, 0.0968], ["O", "2i", 0.1221, 0.8321, 0.5073], ["O", "2i", 0.2981, 0.8064, 0.9773], ["O", "2i", 0.3179, 0.4583, 0.5401], ["O", "2i", 0.3929, 0.2007, 0.2623], ["O", "2i", 0.4136, 0.8487, 0.3764], ["O", "2i", 0.439, 0.4593, 0.8124]], "relaxed_in": "r²SCAN", "starting_structure": "a guess, made by putting other elements into another crystal's structure, and relaxing or resizing it with learned potentials"}, "ground_state": {"method": "r²SCAN", "program": "our DFT code", "energy_above_hull_meV_per_atom": 0, "magnetic_order": "none"}, "notes_on_the_results": {"notes": ["The highest energy at which K 3p holds most of the states is −10.61 eV, with no empty range between that and the next filled states."]}, "run_times": {"this_property": ["Our DFT code, r²SCAN single point with density of states (28 atoms, 48 k-points, 486-point k-mesh for the density of states): 2.6 min on 16 vCPUs (Intel Xeon)."]}}